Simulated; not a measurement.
{"property": "ideal tensile strength", "host": "CuPd", "host_structure": "B2", "load": "tension along [1 1 1]", "series": ["Ideal strengths of B2 CuPd", "The ideal strength of B2 crystals in tension along [1 1 1]"], "definition": "The crystal is stretched along [1 1 1], which is z, with its atoms and the other five stresses relaxed. The x axis is along [1 -1 0]. The ideal strength is the first peak of the true stress against the engineering strain, along a path that keeps the cell's periodicity and the symmetry that the load leaves. It is an upper bound for a crystal with no defects, and real ones usually fail far below it.", "method": "r²SCAN, PBEsol and RPBE each relaxed the crystal and followed its own path, in VASP 6.6.1 (a patched build), in a cell of 2 atoms with 5,488 k-points and Methfessel–Paxton smearing of 0.2 eV. All values are from plane waves to 600 eV and the PAW datasets Cu_GW and Pd_sv_GW. Stresses were corrected for the basis's Pulay stress. An optimiser of ours relaxed whatever the load's symmetry leaves free, until what was left should change the stress by about 1% or 0.02 GPa, though a point, even the peak, can be some 6% high where the crystal is about to give way. The highest point was then nudged, within that symmetry, and relaxed again more tightly. A fall of under 2% or 0.12 GPa isn't counted as a peak. The peak is the highest calculated point, so its strain can be off by half a step, and its stress can be about 2% low. The runs had no spin, and at the highest stress a start from parallel moments found no lower state. r²SCAN's path was tested near its highest stress, and further back if it was unstable there. The test took the phonons by finite displacements (Phonopy), at the 16 wavevectors of a supercell of 32 atoms with 200 k-points, and long waves in every direction from the elastic constants under that stress. It misses instabilities at other wavevectors, and any that has healed by that strain. Wavevectors are in the conventional cell's reciprocal vectors. There is no spin–orbit coupling, zero-point motion or temperature.", "known_errors": "On the cases calculated so far, the main method missed its check against published measurements, most of them taken from abstracts or at second hand: the limit in tension should be at least the strength of the best whiskers, nanowires and sheets, and was 2.4 times that at the median of 31 axes. But it was over 10% below in 5, mostly fcc metals along [1 1 0], whose measurements are themselves doubtful. Over all, the order was right in 84% of the pairs whose measurements differ by over 30%. In a sample of cases, a finer k-mesh with less smearing moved most peaks by under 1%, but several metals' by up to 7%. Where a curve pauses, the mesh can also decide whether that pause counts as the first peak, and so change the value severalfold. Single points in a second code, our DFT code, on the same structures gave most peak stresses within 2%, and all over 1 GPa within 6%. A metal's first slope is less certain than its peak. ", "peak_stress_GPa": {"r2SCAN": 16.8, "PBEsol": 18.7, "RPBE": 14.4}, "agreement": "The methods span 4.3 GPa, or 26% of their mean size.", "strain_at_the_peak_percent": {"r2SCAN": 20.0, "PBEsol": 20.0, "RPBE": 20.0}, "how_the_path_ends": {"r2SCAN, PBEsol and RPBE": "The stress passes through a smooth peak."}, "earlier_instability": "In r²SCAN the path becomes unstable at about 7.8% strain and 12.4 GPa, which is 74% of its highest stress, by a soft phonon at q = (0, 0.5, 0.5). Beyond that the crystal would leave this path. It may fail there, or turn into a less symmetric form that carries more, which wasn't followed.", "peak_stress_over_modulus_under_this_load_r2SCAN": 0.07, "unstrained_crystal": {"space_group": "Pm-3m (221)", "conventional_cell_to_which_the_indices_refer": {"r2SCAN": {"a_ang": 2.98}, "PBEsol": {"a_ang": 2.961}, "RPBE": {"a_ang": 3.046}}, "modulus_under_this_load_from_the_elastic_constants_r2SCAN_GPa": 240, "the_same_from_a_parabola_through_the_path's_first_three_points_r2SCAN_GPa": 239, "structure_r2SCAN": {"cell_ang": [[2.107, 1.217, 1.72], [-2.107, 1.217, 1.72], [0.0, -2.433, 1.72]], "atoms_ang": ["Cu 0.000 0.000 0.000", "Pd 0.000 0.000 2.581"]}}, "path_r2SCAN": {"columns": ["strain_percent", "stress_GPa", "energy_meV_per_atom", "volume_change_percent", "strain_along_x_percent", "strain_along_y_percent", "the_Cu–Pd_bond_that_stretches_most_ang"], "rows": ["0.0 | 0.01 | 0.0 | 0.0 | 0.0 | 0.0 | 2.581", "1.0 | 2.27 | 1.0 | 0.5 | -0.3 | -0.3 | 2.607", "2.5 | 5.22 | 5.6 | 1.2 | -0.7 | -0.7 | 2.645", "5.0 | 9.17 | 20.3 | 2.3 | -1.3 | -1.3 | 2.71", "7.5 | 12.1 | 41.7 | 3.5 | -1.9 | -1.9 | 2.774", "10.0 | 14.3 | 67.9 | 4.7 | -2.5 | -2.5 | 2.839", "12.5 | 15.6 | 97.2 | 5.7 | -3.1 | -3.1 | 2.903", "15.0 | 16.4 | 128.2 | 6.8 | -3.6 | -3.6 | 2.968", "17.5 | 16.8 | 159.9 | 7.7 | -4.2 | -4.2 | 3.032", "20.0 | 16.8 | 191.6 | 8.7 | -4.8 | -4.8 | 3.097", "22.5 | 16.6 | 222.6 | 9.6 | -5.4 | -5.4 | 3.161", "25.0 | 16.1 | 252.6 | 10.4 | -6.0 | -6.0 | 3.226"]}, "tests_of_stability_r2SCAN": {"columns": ["strain_percent", "lowest_phonon", "stiffness_of_the_softest_long_wave_GPa"], "rows": ["5.0 | 0.94 THz at q = (0, 0.5, 0.5) | 13.5", "7.5 | 0.35 THz at q = (0, 0.5, 0.5) | 9.8", "10.0 | 0.90i THz at q = (0, 0.5, 0.5) | 6.3", "15.0 | 1.67i THz at q = (0, 0.5, 0.5) | -0.4"]}, "path_PBEsol_strain_percent_and_stress_GPa": "0.0 0.01; 1.0 2.46; 2.5 5.65; 5.0 9.97; 7.5 13.2; 10.0 15.6; 12.5 17.2; 15.0 18.1; 17.5 18.6; 20.0 18.7; 22.5 18.6; 25.0 18.2", "path_RPBE_strain_percent_and_stress_GPa": "0.0 -0.01; 1.0 1.91; 2.5 4.4; 5.0 7.68; 7.5 10.2; 10.0 12.0; 12.5 13.2; 15.0 13.9; 17.5 14.3; 20.0 14.4; 22.5 14.2; 25.0 13.9", "at_the_highest_stress_r2SCAN": {"space_group": "R-3m (166)", "stresses_xx_yy_zz_yz_xz_xy_GPa_tension_positive": [0.0, 0.0, 16.8, 0.0, 0.0, 0.0], "bonds_in_the_cell_with_their_lengths_unstrained_and_here_ang": ["2 Cu–Pd: 2.58 to 3.10", "3 Cu–Cu: 2.98 to 3.10", "3 Pd–Pd: 2.98 to 3.10", "6 Cu–Pd: 2.58 to 2.54"], "structure": {"cell_ang": [[2.005, 1.158, 2.065], [-2.005, 1.158, 2.065], [0.0, -2.316, 2.065]], "atoms_ang": ["Cu 0.000 0.000 0.000", "Pd 0.000 0.000 3.097"]}}, "run_times": ["r²SCAN relaxation of the crystal, in VASP (2 atoms): 168 s on 16 vCPUs (AMD EPYC).", "r²SCAN relaxations along the path, in VASP (2 atoms): 613 s on 16 vCPUs (Intel Xeon).", "r²SCAN single point at the peak, and a trial of moments, in VASP (2 atoms): 139 s on 16 vCPUs (AMD EPYC).", "r²SCAN phonons and stiffness of the unstrained crystal, in VASP (32 atoms): 3,199 s on 32 vCPUs (AMD EPYC).", "r²SCAN phonons and stiffness of the strained crystal, in VASP, 4 runs (32 atoms): 3,495 to 5,442 s each on 32 vCPUs (AMD EPYC).", "PBEsol relaxation of the crystal, in VASP (2 atoms): 34 s on 16 vCPUs (AMD EPYC).", "PBEsol relaxations along the path, in VASP (2 atoms): 521 s on 16 vCPUs (Intel Xeon).", "RPBE relaxation of the crystal, in VASP (2 atoms): 44 s on 16 vCPUs (AMD EPYC).", "RPBE relaxations along the path, in VASP (2 atoms): 256 s on 16 vCPUs (Intel Xeon)."]}